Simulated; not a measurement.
{"material": "Fd-3m LaMg₂(100) on I-42m Cu₂ZnSiTe₄(001)", "family": "metals on semiconductors and insulators", "design": {"substrate": "Cu2ZnSiTe4", "film": "LaMg2", "fit": 1}, "method": "One abrupt interface between two stoichiometric slabs in vacuum, at 0 K, with the film strained to the substrate. Indices are on the axes of each space group's standard setting. Each crystal was relaxed beforehand in r²SCAN+rVV10 in VASP. The learned potential PET-MAD ranked its faces and endings, and with D3 chose the arrangement, and but for magnetic metals and some other magnets set the film's thinning and inner displacements and each slab's far face, which DFT holds as they are. r²SCAN+rVV10 in our DFT code (PAW, 480 eV, dipole correction) relaxed up to 6 Å on each side of the interface, and the same atoms of each slab alone, for up to three pairs of endings. The values are those of the pair with the highest work of separation less the cost of its two cuts, which is the potential's less what the bare slabs gain in DFT. Band edges are those of the unstrained bulk crystals in HSE06, plus any spin–orbit shift from r²SCAN in VASP, lined up by the atoms' potentials in each slab's middle, and followed to the interface along any field there.", "check_against_measurements": {"summary": "The barriers were compared with published measurements on 249 pairs, whatever face was measured and with a pair's two barriers related by its measured gap, and were 0.45 eV off for electrons and 0.53 for holes (root mean square), with the largest misses on wide gaps. Their differences between two substrates under one metal beat predicting none, though for electrons only narrowly without the gaps of over 5 eV, but those between two metals on one substrate didn't: they were 0.44 eV off against 0.38, though 70% of those measured at 0.2 eV or more had the right sign. The works were compared with those of 62 pairs, mostly from liquid drops on ceramics or glass and then raised by 28% (the median by which the solid metals' calculated surface energies exceed their liquids' measured surface tensions), and were 0.76 J/m² too high on average, most of all on nitrides, SiC and diamond, and their differences were worse than predicting none (1.04 against 0.54 J/m²). The dipole is unchecked. Where two metals' barriers were calculated to differ by 0.65 eV or more, the measured difference was typically a third of that, so a ranking of metals is the calculation's, and may not hold in real contacts. The 25 electron barriers that were calculated at 0.6 eV or less, with 1.5 eV or more for holes, were 0.5 eV too low on average. About a fifth of the library was added after this comparison: most of its magnets, ordered alloys and semimetals, every crystal of over 24 atoms, and those with Pr, Nd or a noble gas. Eleven electron barriers with those metals, seven of them Cr's, were then 0.77 eV off, or 0.43 without Cr on BN, which was 2.2 eV too low. Three more were stopped unfinished.", "properties": {"electron barrier": {"bar": "missed, with an error in a change of substrate of 0.63 eV, against a bar of 0.40 and 1.31 for predicting no change", "least_change_taken_as_resolved": "0.65 eV"}, "hole barrier": {"bar": "missed, with an error in a change of substrate of 0.80 eV, against a bar of 0.40 and 1.71 for predicting no change", "least_change_taken_as_resolved": "0.8 eV"}}, "failed": {"a barrier's change between two metals on one substrate": "an error of 0.44 eV, against a bar of 0.40 and 0.38 for predicting no change", "work of separation": "an error in a change of 1.04 J/m², against a bar of 0.45 and 0.54 for predicting no change"}}, "warnings": ["Nothing tests how far the two crystals would react in time, or whether this interface could be grown. Other faces, endings or oxygen contents can give very different values."], "caution": "Some of these results are doubtful; see the notes after them.", "substrate": {"formula": "Cu2ZnSiTe4", "space_group": "I-42m", "lattice_lengths_A": [5.952, 5.952, 11.845], "face": "(001)", "cells_in_the_ending": 1, "outer_planes_before_relaxing": "Cu, Te₂ at 1.4 Å, ZnSi at 3.0 Å (the cut goes through a plane of Cu₂, and leaves it partly filled, with Cu)", "on_the_relaxed_bare_face": "each element's outermost atom lies at a depth of 0.0 Å for Cu, 0.2 Å for Te, 1.7 Å for Zn and 1.8 Å for Si", "hse06_gap_eV": 0.88, "r2scan_rvv10_gap_without_spin_orbit_coupling_eV": 0.5, "spin_orbit_coupling_included": true, "bare_ionisation_energy_eV": 4.71, "bare_electron_affinity_eV": 3.83}, "film": {"formula": "LaMg2", "space_group": "Fd-3m", "lattice_lengths_A": [8.759, 8.759, 8.759], "face": "(100)", "cells_in_the_ending": 1, "outer_planes_before_relaxing": "Mg, La at 1.1 Å, Mg₂ at 2.2 Å (the cut goes through a plane of Mg₂, and leaves it partly filled, with Mg)", "on_the_relaxed_bare_face": "each element's outermost atom lies at a depth of 0.0 Å for Mg and 1.0 Å for La", "note": "The lattice lengths are the unstrained crystal's, and the bare levels the strained film's.", "bare_work_function_eV": 3.24}, "fit": "1 cell of LaMg₂(100) on 1 of Cu₂ZnSiTe₄(001), with [011] along [100], in 35.4 Å² and 50 atoms; the film is strained by −3.9% and −3.9% in the plane and +2.5% along its normal", "values": {"electron_barrier_eV": 0.52, "hole_barrier_eV": 0.35, "work_of_separation_J_per_m2": 1.97, "shortest_distance_across_A": 2.73, "interface_dipole_eV": -1.12}, "standard_errors": {"work_of_separation_J_per_m2": 0.07, "electron_barrier_eV": 0.08, "hole_barrier_eV": 0.08, "interface_dipole_eV": 0.11, "shortest_distance_across_A": 0.06}, "definitions": {"electron_barrier_eV": "The substrate's conduction edge less the Fermi level.", "hole_barrier_eV": "The Fermi level less the substrate's valence edge.", "work_of_separation_J_per_m2": "The energy to part the interface into two relaxed slabs, with the film still strained.", "shortest_distance_across_A": "The shortest distance between an atom of the substrate and one of the film.", "interface_dipole_eV": "How far joining raises the film's levels against the substrate's, from where a common vacuum level puts them.", "standard_errors": "Rough allowances for tied endings, a field in a slab, charge in r²SCAN's bands or a semimetal's gap on the k-mesh. They aren't statistical, and leave out the method's own error."}, "search": ["the learned potential PET-MAD, with D3's dispersion, relaxed 48 placings of 3 pairs of endings, and has a work of separation of 2.03 J/m² for this one", "Cu₂ZnSiTe₄ ends, before relaxing and in one cell of its face, in Cu, Te₂ at 1.4 Å, ZnSi at 3.0 Å (the cut goes through a plane of Cu₂, and leaves it partly filled, with Cu)", "LaMg₂ ends, before relaxing and in one cell of its face, in Mg, La at 1.1 Å, Mg₂ at 2.2 Å (the cut goes through a plane of Mg₂, and leaves it partly filled, with Mg)"], "other_endings": ["in the same DFT with LaMg₂ ending in La, Mg₂ at 1.1 Å, La at 2.2 Å, which ranks 0.06 J/m² behind: electron barrier 0.37 eV, hole barrier 0.51 eV, dipole −1.34 eV and work of separation 1.84 J/m², with a bare work function of 2.86 eV for LaMg₂ and Mg–Cu nearest across (its joined cell's furthest atom, of Cu, moved 1.65 Å; less sure, for a rearranged joined cell and a rearranged bare slab)", "in the same DFT with LaMg₂ ending in Mg₂, La at 1.1 Å, Mg₂ at 2.2 Å, which ranks 0.44 J/m² behind: electron barrier 0.19 eV, hole barrier 0.69 eV, dipole −0.41 eV and work of separation 1.47 J/m², with a bare work function of 3.61 eV for LaMg₂ and Mg–Cu nearest across (its joined cell's furthest atom, of Cu, moved 0.87 Å; less sure, for charge in r²SCAN's own bands and a rearranged bare slab)", "another pair of endings ties with the first, in this ranking or in the potential's alone, so its values could have come first"], "bonding": "shortest distance across 2.73 Å (Mg–Cu, the film's atom first); contacts within 1.17 times their covalent radii and 0.7 Å of both atoms' shortest: Mg–Cu 8.5 per nm² at 2.73–2.98 Å, Mg–Si 2.8 per nm² at 2.80 Å, La–Cu 8.5 per nm² at 2.90–3.24 Å, Mg–Te 11.3 per nm² at 2.97–3.10 Å, La–Te 8.5 per nm² at 3.18–3.28 Å", "structure": {"cell_A": [[5.952, 0.0, 0.0], [0.0, 5.952, 0.0], [0.0, 0.0, 50.4]], "symbols": "Cu Te Te Zn Si Te Te Cu Cu Te Te Zn Si Te Te Cu Cu Te Te Zn Si Te Te Cu Cu Te Te Zn Si Te Te Cu Mg La Mg Mg La Mg Mg La Mg Mg La Mg Mg La Mg Mg La Mg", "substrate_atoms": 32, "positions_from_the_learned_potential_A": [[2.96, 0.04, 7.46], [1.22, 4.36, 7.6], [4.75, 1.61, 7.6], [2.97, 2.97, 9.1], [5.95, 5.95, 9.17], [4.49, 4.51, 10.7], [1.46, 1.44, 10.7], [5.95, 2.98, 12.13], [2.98, 5.95, 12.13], [4.42, 1.54, 13.55], [1.54, 4.42, 13.55], [5.95, 5.95, 15.09], [2.98, 2.98, 15.09], [1.54, 1.54, 16.63], [4.42, 4.42, 16.63], [2.98, 5.95, 18.05], [5.95, 2.98, 18.05], [1.44, 4.51, 19.48], [4.51, 1.44, 19.48], [2.98, 2.98, 21.01], [5.95, 5.95, 21.01], [4.51, 4.51, 22.55], [1.44, 1.44, 22.55], [5.95, 2.98, 23.97], [2.98, 5.95, 23.97], [4.4, 1.52, 25.39], [1.56, 4.43, 25.44], [0.04, 0.07, 26.89], [3.34, 3.26, 26.98], [1.46, 1.91, 28.22], [5.01, 5.6, 29.5], [1.1, 2.9, 30.59], [3.43, 5.85, 42.94], [2.16, 2.87, 41.9], [5.18, 1.37, 40.93], [5.18, 4.35, 40.93], [2.24, 5.84, 39.85], [0.72, 2.87, 38.7], [3.7, 2.86, 38.71], [5.19, 5.84, 37.54], [2.21, 4.35, 36.5], [2.21, 1.38, 36.5], [5.17, 2.86, 35.45], [3.74, 5.83, 34.22], [0.76, 5.84, 34.24], [2.29, 2.86, 33.24], [5.24, 1.39, 32.07], [5.27, 4.24, 32.14], [2.1, 5.86, 30.72], [3.91, 2.84, 29.71]], "relaxed_positions_A": [[2.96, 0.04, 7.46], [1.22, 4.36, 7.6], [4.75, 1.61, 7.6], [2.97, 2.97, 9.1], [5.95, 5.95, 9.17], [4.49, 4.51, 10.7], [1.46, 1.44, 10.7], [5.95, 2.98, 12.13], [2.98, 5.95, 12.13], [4.42, 1.54, 13.55], [1.54, 4.42, 13.55], [5.95, 5.95, 15.09], [2.98, 2.98, 15.09], [1.54, 1.54, 16.63], [4.42, 4.42, 16.63], [2.98, 5.95, 18.05], [5.95, 2.98, 18.05], [1.44, 4.51, 19.48], [4.51, 1.44, 19.48], [2.98, 2.98, 21.01], [5.95, 5.95, 21.01], [4.51, 4.51, 22.55], [1.44, 1.44, 22.55], [5.95, 2.98, 23.97], [2.98, 5.95, 23.97], [4.39, 1.53, 25.37], [1.57, 4.42, 25.42], [0.08, 0.1, 26.83], [3.33, 3.26, 26.99], [1.49, 1.88, 28.22], [5.09, 5.63, 29.53], [1.12, 2.97, 30.55], [3.44, 5.84, 43.08], [2.17, 2.87, 42.04], [5.19, 1.37, 41.07], [5.18, 4.35, 41.07], [2.25, 5.83, 39.99], [0.72, 2.86, 38.84], [3.7, 2.86, 38.84], [5.2, 5.84, 37.68], [2.22, 4.35, 36.64], [2.22, 1.37, 36.64], [5.18, 2.87, 35.54], [3.72, 5.83, 34.3], [0.76, 5.84, 34.34], [2.27, 2.84, 33.21], [5.26, 1.4, 32.1], [5.3, 4.27, 32.17], [2.16, 5.86, 30.76], [3.98, 2.87, 29.69]], "largest_force_eV_per_A": 0.014}, "notes_on_the_results": {"known_limit": "Against measurements of liquid metals on crystals with a gap, this method's works of separation did worse than predicting no change. They are those of ideal, clean faces, and can be many times the measured ones, above all on diamond, SiC and nitrides. Our DFT code often warns that a k-mesh, which is shifted off Γ, lacks the crystal's symmetry. For 107 bulk crystals with that warning, the HSE06 gaps were within 0.1 eV of VASP's. Its effect on the slabs is untested. ", "warnings": ["Cu₂ZnSiTe₄'s bare levels, and so the dipole, are those of its partly filled plane, and may be far from a real surface's. So may the line-up, where the crystals hardly bond.", "The joined cell has rearranged, moving an atom of Te in Cu₂ZnSiTe₄ by 1.7 Å, and another search could end elsewhere.", "The crystals have begun to react or mix, and the values include that. These atoms have lost at least half of their shortest bonds to their own crystal, and are bonded to the other: 1 Te of Cu₂ZnSiTe₄ (from Cu to Mg) and 1 Cu of Cu₂ZnSiTe₄ (from Te to Mg).", "Alone, the slab of Cu₂ZnSiTe₄ has rearranged, moving an atom of Cu by 1.2 Å. Its bare levels are that slab's, and the work is measured against it."]}, "run_times": ["structure search with the learned potential PET-MAD and D3 (50 atoms): 128 s on 16 vCPUs (AMD EPYC).", "r²SCAN+rVV10 potentials and edges of a bulk crystal in our DFT code (8 atoms): 8 s on 16 vCPUs (AMD EPYC).", "HSE06 band edges of a bulk crystal in our DFT code (8 atoms): 17 s on 16 vCPUs (AMD EPYC).", "r²SCAN+rVV10 relaxation of a slab in our DFT code, 7 runs (18 to 50 atoms): 34 to 250 s each on 16 vCPUs (Intel Xeon).", "r²SCAN+rVV10 single point of a slab in our DFT code, 7 runs (18 to 50 atoms): 15 to 91 s each on 16 vCPUs (AMD EPYC, Intel Xeon)."]}